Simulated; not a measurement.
{"material": "P-4m2 AlGaAs₂(100) [zincblende (110)] on Imma MgB₇(010)", "family": "junctions of semiconductors and insulators", "design": {"substrate": "MgB7", "film": "AlGaAs2", "fit": 1}, "method": "One abrupt interface between two stoichiometric slabs in vacuum, at 0 K, with the film strained to the substrate. Indices are on the axes of each space group's standard setting. Each crystal was relaxed beforehand in r²SCAN+rVV10 in VASP. The learned potential PET-MAD ranked its faces and endings, and with D3 chose the arrangement, and but for magnetic metals and some other magnets set the film's thinning and inner displacements and each slab's far face, which DFT holds as they are. r²SCAN+rVV10 in our DFT code (PAW, 480 eV, dipole correction) relaxed up to 6 Å on each side of the interface, and the same atoms of each slab alone, for up to three pairs of endings. The values are those of the pair with the highest work of separation less the cost of its two cuts, which is the potential's less what the bare slabs gain in DFT. Band edges are those of the unstrained bulk crystals in HSE06, plus any spin–orbit shift from r²SCAN in VASP, lined up by the atoms' potentials in each slab's middle, and followed to the interface along any field there.", "check_against_measurements": {"summary": "The valence offsets were compared with published measurements on 103 pairs, whatever face was measured, and the conduction offsets on 40, many of them derived from measured gaps. They were 0.91 and 0.93 eV off (root mean square). Half of the valence offsets were within 0.38 eV, but 19 missed by over 1 eV, and the worst by 3.9 eV. Sorted afterwards, those with a face that is said to be made neutral by a partly filled plane, or with a warning of a field, did no better than predicting no change, and those with a gap of over 6 eV were about 1.2 eV off. The work and the dipole are unchecked. About a fifth of the library was added after this comparison: most of its magnets, ordered alloys and semimetals, every crystal of over 24 atoms, and those with Pr, Nd or a noble gas.", "properties": {"valence offset": {"bar": "missed, with a mean error in a change of 0.92 eV, against a bar of 0.35 and 1.76 for predicting no change", "least_change_taken_as_resolved": "0.95 eV"}, "conduction offset": {"bar": "missed, with a mean error in a change of 0.70 eV, against a bar of 0.35 and 1.42 for predicting no change", "least_change_taken_as_resolved": "0.95 eV"}}}, "known_limit": "Our DFT code often warns that a k-mesh, which is shifted off Γ, lacks the crystal's symmetry. For 107 bulk crystals with that warning, the HSE06 gaps were within 0.1 eV of VASP's. Its effect on the slabs is untested.", "warnings": ["Under this face, AlGaAs₂'s ordered cell has planes with unlike shares of Ga and Al, where a random alloy's are alike. So its bare levels and the values belong to this ordering and ending, and needn't be the alloy's.", "Only those faces of MgB₇ that have small cells were tried, so it may have one of lower energy.", "AlGaAs₂ is a small ordered cell, which stands for a crystal whose mixed atoms are usually disordered. Its gap and band edges may differ from a random one's by a few tenths of an eV.", "Nothing tests how far the two crystals would react in time, or whether this interface could be grown. Other faces, endings or oxygen contents can give very different values."], "caution": "Some of these results are doubtful; see the notes after them.", "substrate": {"formula": "MgB7", "space_group": "Imma", "lattice_lengths_A": [5.954, 10.416, 8.092], "face": "(010)", "cells_in_the_ending": 1, "outer_planes_before_relaxing": "Mg₂, B₄ at 1.0 Å, B₁₀ at 1.8 Å (the cut goes through a plane of Mg₄, and leaves it partly filled, with Mg₂)", "on_the_relaxed_bare_face": "each element's outermost atom lies at a depth of 0.0 Å for Mg and 1.5 Å for B", "hse06_gap_eV": 2.15, "r2scan_rvv10_gap_without_spin_orbit_coupling_eV": 1.67, "spin_orbit_coupling_included": false, "bare_ionisation_energy_eV": 4.61, "bare_electron_affinity_eV": 2.46}, "film": {"formula": "AlGaAs2", "space_group": "P-4m2", "lattice_lengths_A": [3.996, 3.996, 5.672], "face": "(100)", "cells_in_the_ending": 1, "outer_planes_before_relaxing": "AlAs, GaAs at 2.0 Å", "on_the_relaxed_bare_face": "each element's outermost atom lies at a depth of 0.0 Å for As, 0.6 Å for Al and 2.1 Å for Ga", "note": "The lattice lengths are the unstrained crystal's, and the bare levels the strained film's.", "hse06_gap_eV": 1.75, "r2scan_rvv10_gap_without_spin_orbit_coupling_eV": 1.46, "spin_orbit_coupling_included": true, "bare_ionisation_energy_eV": 5.52, "bare_electron_affinity_eV": 3.77}, "fit": "2 cells of AlGaAs₂(100) on 1 of MgB₇(010), with [001] along [100], in 48.2 Å² and 176 atoms; the film is strained by +5.0% and +1.3% in the plane and −1.8% along its normal", "values": {"valence_offset_eV": -0.38, "conduction_offset_eV": -0.78, "work_of_separation_J_per_m2": 2.55, "shortest_distance_across_A": 2.12, "interface_dipole_eV": 0.53, "alignment": "staggered (type II), with the lower conduction edge in AlGaAs₂ and the higher valence edge in MgB₇"}, "standard_errors": {"work_of_separation_J_per_m2": 0.01, "valence_offset_eV": 0.02, "conduction_offset_eV": 0.02, "interface_dipole_eV": 0.07, "shortest_distance_across_A": 0.01}, "definitions": {"valence_offset_eV": "The film's valence edge less the substrate's.", "conduction_offset_eV": "The film's conduction edge less the substrate's.", "work_of_separation_J_per_m2": "The energy to part the interface into two relaxed slabs, with the film still strained.", "shortest_distance_across_A": "The shortest distance between an atom of the substrate and one of the film.", "interface_dipole_eV": "How far joining raises the film's levels against the substrate's, from where a common vacuum level puts them.", "standard_errors": "Rough allowances for tied endings, a field in a slab, charge in r²SCAN's bands or a semimetal's gap on the k-mesh. They aren't statistical, and leave out the method's own error."}, "search": ["the learned potential PET-MAD, with D3's dispersion, relaxed 64 placings of 2 pairs of endings, and has a work of separation of 2.59 J/m² for this one", "MgB₇ ends, before relaxing and in one cell of its face, in Mg₂, B₄ at 1.0 Å, B₁₀ at 1.8 Å (the cut goes through a plane of Mg₄, and leaves it partly filled, with Mg₂)", "AlGaAs₂ ends, before relaxing and in one cell of its face, in AlAs, GaAs at 2.0 Å", "AlGaAs₂'s indices are on its ordered cell's axes, and its (100) is the (110) face of its parent zincblende"], "other_endings": ["in the same DFT with AlGaAs₂ ending in GaAs, AlAs at 2.0 Å, which ranks 0.02 J/m² behind: valence offset −0.34 eV, conduction offset −0.74 eV, dipole +0.68 eV and work of separation 2.54 J/m², with a bare ionisation energy of 5.63 eV for AlGaAs₂ and Ga–B nearest across (its joined cell's furthest atom, of Mg, moved 0.58 Å; less sure, for next to no gap in the joined cell, states deep in a bare slab's gap and a rearranged bare slab)", "another pair of endings ties with the first, in this ranking or in the potential's alone, so its values could have come first"], "bonding": "shortest distance across 2.12 Å (Al–B, the film's atom first); contacts within 1.17 times their covalent radii and 0.7 Å of both atoms' shortest: Al–B 4.2 per nm² at 2.12–2.14 Å, As–B 2.1 per nm² at 2.20 Å, As–Mg 6.2 per nm² at 2.61–2.86 Å, Al–Mg 2.1 per nm² at 2.70 Å", "structure": {"cell_A": [[5.954, 0.0, 0.0], [0.0, 8.092, 0.0], [0.0, 0.0, 57.6]], "symbols": "Mg Mg B B B B B B B B B B B B B B B B B B B B B B B B B B B B Mg Mg Mg Mg B B B B B B B B B B B B B B B B B B B B B B B B B B B B Mg Mg Mg Mg B B B B B B B B B B B B B B B B B B B B B B B B B B B B Mg Mg Mg Mg B B B B B B B B B B B B B B B B B B B B B B B B B B B B Mg Mg Ga As Al As Ga As Al As Ga As Al As Ga As Al As Ga As Al As Ga As Al As Ga As Al As Ga As Al As Ga As Al As Ga As Al As Ga As Al As Ga As Al As", "substrate_atoms": 128, "positions_from_the_learned_potential_A": [[4.5, 1.99, 7.01], [5.93, 5.22, 7.48], [3.0, 4.26, 7.99], [5.94, 7.85, 7.92], [2.96, 0.98, 8.38], [0.03, 3.06, 8.23], [2.97, 2.67, 8.68], [0.03, 1.39, 8.68], [4.45, 3.7, 8.81], [1.46, 0.35, 8.77], [1.52, 3.7, 8.78], [4.5, 0.35, 8.78], [3.91, 5.39, 8.98], [0.95, 6.78, 8.99], [2.05, 5.39, 8.97], [5.01, 6.77, 9.0], [2.05, 2.72, 10.28], [5.03, 1.33, 10.28], [3.91, 2.72, 10.29], [0.93, 1.33, 10.26], [1.52, 4.41, 10.44], [4.48, 7.73, 10.45], [4.45, 4.41, 10.45], [1.47, 7.73, 10.44], [2.98, 5.47, 10.49], [0.0, 6.68, 10.51], [2.98, 7.17, 11.13], [0.0, 4.97, 11.13], [2.98, 3.84, 11.34], [0.0, 0.2, 11.34], [1.49, 6.07, 12.21], [4.47, 6.07, 12.21], [2.98, 1.1, 12.21], [0.0, 2.95, 12.21], [0.0, 0.2, 13.08], [2.98, 3.85, 13.08], [0.0, 4.98, 13.34], [2.98, 7.16, 13.34], [0.0, 6.67, 13.95], [2.98, 5.47, 13.95], [1.47, 7.73, 14.0], [4.45, 4.41, 14.0], [4.48, 7.73, 14.0], [1.51, 4.41, 14.0], [0.93, 1.32, 14.15], [3.9, 2.72, 14.15], [5.03, 1.32, 14.15], [2.05, 2.72, 14.15], [5.03, 6.77, 15.48], [2.05, 5.37, 15.48], [0.93, 6.77, 15.48], [3.9, 5.37, 15.48], [4.48, 0.36, 15.63], [1.51, 3.68, 15.63], [1.47, 0.36, 15.63], [4.45, 3.68, 15.63], [0.0, 1.43, 15.67], [2.98, 2.62, 15.67], [0.0, 3.11, 16.29], [2.98, 0.93, 16.29], [0.0, 7.89, 16.54], [2.98, 4.24, 16.54], [4.47, 2.02, 17.42], [1.49, 2.02, 17.42], [0.0, 5.14, 17.42], [2.98, 7.0, 17.42], [2.98, 4.24, 18.29], [0.0, 7.89, 18.29], [2.98, 0.93, 18.54], [0.0, 3.11, 18.54], [2.98, 2.62, 19.16], [0.0, 1.43, 19.16], [4.45, 3.68, 19.21], [1.47, 0.36, 19.21], [1.51, 3.68, 19.21], [4.48, 0.36, 19.21], [3.9, 5.37, 19.35], [0.93, 6.77, 19.35], [2.05, 5.37, 19.35], [5.03, 6.77, 19.35], [2.05, 2.72, 20.69], [5.03, 1.32, 20.69], [3.9, 2.72, 20.69], [0.93, 1.32, 20.69], [1.51, 4.41, 20.83], [4.48, 7.73, 20.83], [4.45, 4.41, 20.83], [1.47, 7.73, 20.83], [2.98, 5.47, 20.88], [0.0, 6.67, 20.88], [2.98, 7.16, 21.5], [0.0, 4.98, 21.5], [2.98, 3.85, 21.75], [0.0, 0.2, 21.75], [1.49, 6.07, 22.62], [4.47, 6.07, 22.62], [2.98, 1.1, 22.62], [0.0, 2.95, 22.62], [0.01, 0.21, 23.49], [2.97, 3.83, 23.48], [5.95, 4.96, 23.69], [2.98, 7.17, 23.7], [0.0, 6.67, 24.33], [2.97, 5.45, 24.31], [1.47, 7.74, 24.4], [4.45, 4.4, 24.37], [4.49, 7.74, 24.38], [1.49, 4.39, 24.4], [0.93, 1.32, 24.6], [3.91, 2.72, 24.57], [5.03, 1.32, 24.58], [2.04, 2.72, 24.59], [5.01, 6.75, 25.81], [2.0, 5.35, 25.8], [0.93, 6.75, 25.83], [3.94, 5.36, 25.77], [4.51, 0.36, 26.02], [1.49, 3.69, 26.08], [1.44, 0.37, 26.07], [4.45, 3.69, 26.04], [5.94, 1.38, 26.17], [2.99, 2.68, 26.13], [5.91, 3.07, 26.7], [3.03, 1.04, 26.67], [5.94, 7.8, 26.91], [3.0, 4.34, 26.87], [1.51, 2.19, 27.94], [2.9, 6.96, 27.16], [1.62, 0.93, 49.92], [0.44, 7.0, 50.59], [5.03, 6.99, 48.54], [3.57, 0.92, 48.45], [2.03, 0.92, 46.48], [0.54, 6.99, 46.51], [5.02, 6.99, 44.53], [3.55, 0.92, 44.53], [2.04, 0.9, 42.57], [0.56, 6.97, 42.57], [5.02, 6.99, 40.61], [3.55, 0.92, 40.61], [2.04, 0.9, 38.65], [0.56, 6.97, 38.65], [5.02, 6.99, 36.69], [3.55, 0.92, 36.69], [2.04, 0.9, 34.73], [0.56, 6.97, 34.73], [4.99, 6.96, 32.79], [3.58, 0.91, 32.79], [2.02, 0.92, 30.91], [0.6, 6.96, 30.88], [5.27, 7.19, 28.85], [3.57, 0.95, 28.96], [1.62, 4.97, 49.92], [0.44, 2.95, 50.59], [5.03, 2.95, 48.54], [3.57, 4.97, 48.45], [2.03, 4.96, 46.48], [0.54, 2.94, 46.51], [5.02, 2.94, 44.53], [3.55, 4.97, 44.53], [2.04, 4.95, 42.57], [0.56, 2.92, 42.57], [5.02, 2.94, 40.61], [3.55, 4.97, 40.61], [2.04, 4.95, 38.65], [0.56, 2.92, 38.65], [5.02, 2.94, 36.69], [3.55, 4.97, 36.69], [2.04, 4.95, 34.73], [0.56, 2.92, 34.73], [5.03, 2.93, 32.76], [3.55, 4.94, 32.75], [2.02, 4.92, 30.82], [0.55, 2.92, 30.74], [5.0, 3.04, 28.64], [3.55, 5.0, 28.88]], "relaxed_positions_A": [[4.5, 1.99, 7.01], [5.93, 5.22, 7.48], [3.0, 4.26, 7.99], [5.94, 7.85, 7.92], [2.96, 0.98, 8.38], [0.03, 3.06, 8.23], [2.97, 2.67, 8.68], [0.03, 1.39, 8.68], [4.45, 3.7, 8.81], [1.46, 0.35, 8.77], [1.52, 3.7, 8.78], [4.5, 0.35, 8.78], [3.91, 5.39, 8.98], [0.95, 6.78, 8.99], [2.05, 5.39, 8.97], [5.01, 6.77, 9.0], [2.05, 2.72, 10.28], [5.03, 1.33, 10.28], [3.91, 2.72, 10.29], [0.93, 1.33, 10.26], [1.52, 4.41, 10.44], [4.48, 7.73, 10.45], [4.45, 4.41, 10.45], [1.47, 7.73, 10.44], [2.98, 5.47, 10.49], [0.0, 6.68, 10.51], [2.98, 7.17, 11.13], [0.0, 4.97, 11.13], [2.98, 3.84, 11.34], [0.0, 0.2, 11.34], [1.49, 6.07, 12.21], [4.47, 6.07, 12.21], [2.98, 1.1, 12.21], [0.0, 2.95, 12.21], [0.0, 0.2, 13.08], [2.98, 3.85, 13.08], [0.0, 4.98, 13.34], [2.98, 7.16, 13.34], [0.0, 6.67, 13.95], [2.98, 5.47, 13.95], [1.47, 7.73, 14.0], [4.45, 4.41, 14.0], [4.48, 7.73, 14.0], [1.51, 4.41, 14.0], [0.93, 1.32, 14.15], [3.9, 2.72, 14.15], [5.03, 1.32, 14.15], [2.05, 2.72, 14.15], [5.03, 6.77, 15.48], [2.05, 5.37, 15.48], [0.93, 6.77, 15.48], [3.9, 5.37, 15.48], [4.48, 0.36, 15.63], [1.51, 3.68, 15.63], [1.47, 0.36, 15.63], [4.45, 3.68, 15.63], [0.0, 1.43, 15.67], [2.98, 2.62, 15.67], [0.0, 3.11, 16.29], [2.98, 0.93, 16.29], [0.0, 7.89, 16.54], [2.98, 4.24, 16.54], [4.47, 2.02, 17.42], [1.49, 2.02, 17.42], [0.0, 5.14, 17.42], [2.98, 7.0, 17.42], [2.98, 4.24, 18.29], [0.0, 7.89, 18.29], [2.98, 0.93, 18.54], [0.0, 3.11, 18.54], [2.98, 2.62, 19.16], [0.0, 1.43, 19.16], [4.45, 3.68, 19.21], [1.47, 0.36, 19.21], [1.51, 3.68, 19.21], [4.48, 0.36, 19.21], [3.9, 5.37, 19.35], [0.93, 6.77, 19.35], [2.05, 5.37, 19.35], [5.03, 6.77, 19.35], [2.05, 2.72, 20.69], [5.03, 1.32, 20.69], [3.9, 2.72, 20.69], [0.93, 1.32, 20.69], [1.51, 4.41, 20.83], [4.48, 7.73, 20.83], [4.45, 4.41, 20.83], [1.47, 7.73, 20.83], [2.98, 5.47, 20.88], [0.0, 6.67, 20.88], [2.98, 7.16, 21.5], [0.0, 4.98, 21.5], [2.98, 3.85, 21.75], [0.0, 0.2, 21.75], [1.49, 6.07, 22.62], [4.47, 6.07, 22.62], [2.98, 1.1, 22.62], [0.0, 2.95, 22.62], [0.01, 0.22, 23.51], [2.97, 3.82, 23.5], [5.95, 4.97, 23.73], [2.98, 7.16, 23.75], [0.0, 6.68, 24.34], [2.97, 5.44, 24.33], [1.47, 7.74, 24.42], [4.45, 4.39, 24.4], [4.49, 7.75, 24.41], [1.49, 4.39, 24.42], [0.93, 1.33, 24.62], [3.91, 2.72, 24.6], [5.04, 1.33, 24.6], [2.05, 2.72, 24.62], [5.02, 6.76, 25.84], [2.01, 5.35, 25.83], [0.92, 6.75, 25.86], [3.94, 5.36, 25.81], [4.51, 0.37, 26.05], [1.49, 3.69, 26.11], [1.44, 0.37, 26.1], [4.47, 3.68, 26.07], [5.93, 1.41, 26.19], [3.0, 2.67, 26.16], [5.92, 3.07, 26.77], [3.03, 1.02, 26.7], [5.94, 7.81, 26.95], [3.0, 4.33, 26.89], [1.5, 2.13, 27.97], [2.87, 6.96, 27.23], [1.62, 0.93, 50.01], [0.44, 7.0, 50.68], [5.03, 7.0, 48.63], [3.57, 0.93, 48.54], [2.03, 0.92, 46.57], [0.54, 6.99, 46.6], [5.02, 6.99, 44.62], [3.55, 0.93, 44.62], [2.04, 0.91, 42.66], [0.56, 6.97, 42.66], [5.02, 6.99, 40.7], [3.55, 0.93, 40.7], [2.04, 0.91, 38.74], [0.56, 6.97, 38.74], [5.02, 6.99, 36.78], [3.55, 0.93, 36.78], [2.04, 0.91, 34.82], [0.56, 6.97, 34.82], [5.0, 6.97, 32.86], [3.56, 0.92, 32.87], [2.03, 0.92, 30.95], [0.61, 6.96, 30.96], [5.29, 7.21, 28.9], [3.59, 0.97, 29.01], [1.62, 4.98, 50.01], [0.44, 2.96, 50.68], [5.03, 2.95, 48.63], [3.57, 4.97, 48.54], [2.03, 4.97, 46.57], [0.54, 2.95, 46.6], [5.02, 2.95, 44.62], [3.55, 4.97, 44.62], [2.04, 4.96, 42.66], [0.56, 2.93, 42.66], [5.02, 2.95, 40.7], [3.55, 4.97, 40.7], [2.04, 4.96, 38.74], [0.56, 2.93, 38.74], [5.02, 2.95, 36.78], [3.55, 4.97, 36.78], [2.04, 4.96, 34.82], [0.56, 2.93, 34.82], [5.02, 2.94, 32.84], [3.54, 4.95, 32.84], [2.02, 4.91, 30.88], [0.53, 2.92, 30.85], [5.04, 3.08, 28.7], [3.53, 5.0, 28.92]], "largest_force_eV_per_A": 0.022}, "notes_on_the_results": {"warnings": ["Alone, the slab of MgB₇ has states deep in its gap, as a face that isn't fully reconstructed does. Its bare levels, the dipole and the work may therefore be far from a real surface's, and so may the line-up where the crystals hardly bond.", "The joined cell has next to no gap in r²SCAN, so the offsets depend on how the states there are filled.", "Alone, the slab of MgB₇ has rearranged, moving an atom of Mg by 1.7 Å. Its bare levels are that slab's, and the work is measured against it."]}, "run_times": ["structure search with the learned potential PET-MAD and D3 (176 atoms): 644 s on 16 vCPUs (AMD EPYC).", "r²SCAN+rVV10 potentials and edges of a bulk crystal in our DFT code, 2 runs (4 to 32 atoms): 7 to 11 s each on 16 vCPUs (Intel Xeon).", "HSE06 band edges of a bulk crystal in our DFT code, 2 runs (4 to 32 atoms): 9 to 22 s each on 16 vCPUs (AMD EPYC, Intel Xeon).", "r²SCAN+rVV10 relaxation of a slab in our DFT code, 5 runs (48 to 176 atoms): 32 to 885 s each on 16 vCPUs (AMD EPYC, Intel Xeon).", "r²SCAN+rVV10 single point of a slab in our DFT code, 5 runs (48 to 176 atoms): 50 to 455 s each on 16 vCPUs (AMD EPYC, Intel Xeon)."]}